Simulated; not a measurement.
{"formula": "Y5Ir2Ge", "space_group": "I4/mcm", "property": "plasma frequency and Fermi velocity", "method": {"name": "r²SCAN", "program": "The DFT code and BoltzTraP2 26.3.1", "known_error": "In our tests on 28 metals, its plasma frequencies missed the measured ones by 13% in the median and were mostly too high, most of all in the magnets Fe and FeSn, at 1.7 and 2.6 times the measured."}, "notes": ["BoltzTraP2 interpolated the bands from 905 irreducible k-points. The sums over the Fermi surface are at 300 K, without spin–orbit coupling. The plasma frequency is Drude's, unscreened. All electrons are taken to have one mean free path λ, which isn't calculated. Correlations that make electrons heavier are left out."], "values": {"plasma_frequency_eV": 2.39, "rms_fermi_velocity_1e5_m_per_s": 2.41, "resistivity_times_mean_free_path_1e-16_ohm_m2": 22.8, "lowest_plasma_frequency_eV": 2.36, "highest_plasma_frequency_eV": 2.44, "resistivity_times_mean_free_path_along_best_axis_1e-16_ohm_m2": 20.6, "resistivity_times_mean_free_path_along_worst_axis_1e-16_ohm_m2": 24.1}, "structure": {"cell": {"a": 7.651, "c": 13.213}, "sites": [["Y", "4c", 0, 0, 0], ["Y", "16l", 0.1621, 0.6621, 0.1398], ["Ir", "8h", 0.3639, 0.8639, 0], ["Ge", "4a", 0, 0, 0.25]], "relaxed_in": "r²SCAN", "starting_structure": "a guess, made by putting other elements into a known structure and scaling its cell"}, "ground_state": {"method": "r²SCAN", "program": "dft", "energy_above_hull_meV_per_atom": 56, "magnetic_order": "none"}, "notes_on_the_results": {"notes": ["The plasma frequency is 2.36 eV in the ab plane and 2.44 along c, with a root mean square of 2.39. On their own k-mesh, these sums have 0.91 states per eV and atom at the Fermi level.", "The resistivity times λ is 24.1 × 10⁻¹⁶ Ω m² in the ab plane and 20.6 along c, with a harmonic mean of 22.8."]}, "run_times": {"this_property": ["r²SCAN single point with band energies, 9 runs (16 atoms, 5×5×5 k-mesh): from 6 s (bands at 27 k-points) to 54 s (bands at 905 k-points) on 16 vCPUs, summing to 4.0 min.", "BoltzTraP2, band interpolation and Boltzmann transport, 5 runs (16 atoms): from 3 s (10 bands, 66 irreducible k-points) to 14 s (10 bands, 905 irreducible k-points) on 4 vCPUs (AMD EPYC), summing to 31 s.", "Together these used 67 vCPU-minutes."]}}